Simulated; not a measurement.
{"formula": "Mg2(AsO4)F", "space_group": "Cc", "property": "dielectric response", "method": {"name": "r²SCAN perturbation theory, at 0 K", "program": "dft", "known_error": "In our tests against measurements, in r²SCAN, electronic permittivities of main-group and closed-shell compounds were typically 4% too high (65 crystals), and static ones under 20 were 4% off (85, mostly measured at room temperature)."}, "notes": ["The indices and the reflectance, at normal incidence, hold well below the gap and above the vibrations, and the polarisability is by Clausius and Mossotti's relation. A single permittivity is a mean over directions, and the single index and the reflectance follow from the mean electronic permittivity. The principal indices are listed lowest first, and the birefringence is their spread.", "Tensors have x along a and y in the plane of a and b, and a Born tensor is that of the atom at its site's listed position, with a row for each direction of the field. An element's sites are numbered in the structure's order.", "The listed frequencies are harmonic, at Γ and transverse, with each degenerate set given once. Stability away from Γ wasn't calculated.", "The static permittivity is for a cell that keeps its shape, so it leaves out any part from a piezoelectric strain.", "The remaining notes are on the crystal's structure and ground state.", "The gap in r²SCAN is typically 20 to 30% too narrow, by our tests."], "values": {"static_permittivity": 6.89, "electronic_permittivity": 2.65, "ionic_permittivity": 4.24, "refractive_index": 1.63, "principal_refractive_indices": [1.618, 1.621, 1.646], "birefringence": 0.027, "reflectance_below_the_gap": 0.057, "electronic_polarisability_Å3_per_formula_unit": 7.9, "static_permittivity_tensor": [[6.75, 0, 0.11], [0, 6.69, 0], [0.11, 0, 7.23]], "electronic_permittivity_tensor": [[2.62, 0, 0], [0, 2.63, 0], [0, 0, 2.71]], "born_charges_e": [{"site": "Mg1", "mean": 2.19, "tensor": [[2.07, -0.06, -0.14], [-0.04, 2.39, 0.1], [0.05, 0.12, 2.12]]}, {"site": "Mg2", "mean": 2.2, "tensor": [[2.22, 0.16, 0.13], [0.04, 2.06, 0.17], [-0.04, -0.04, 2.32]]}, {"site": "Mg3", "mean": 2.15, "tensor": [[2.26, -0.16, 0.21], [-0.02, 1.93, -0.16], [0.03, -0.01, 2.25]]}, {"site": "Mg4", "mean": 2.13, "tensor": [[1.96, 0, -0.15], [0.02, 2.42, -0.04], [0.08, -0.07, 1.99]]}, {"site": "As1", "mean": 3.25, "tensor": [[3.17, 0.02, -0.01], [-0.11, 3.13, -0.21], [-0.01, -0.13, 3.46]]}, {"site": "As2", "mean": 3.29, "tensor": [[3.19, 0.03, -0.02], [-0.13, 3.23, -0.21], [-0.03, -0.14, 3.46]]}, {"site": "O1", "mean": -1.57, "tensor": [[-1.46, 0.21, 0.2], [0.24, -1.82, -0.31], [0.17, -0.28, -1.45]]}, {"site": "O2", "mean": -1.62, "tensor": [[-1.38, 0.13, -0.37], [0.07, -1.35, -0.22], [-0.35, -0.24, -2.13]]}, {"site": "O3", "mean": -1.64, "tensor": [[-1.37, -0.14, -0.39], [-0.06, -1.35, 0.23], [-0.32, 0.22, -2.19]]}, {"site": "O4", "mean": -1.58, "tensor": [[-1.46, -0.18, 0.2], [-0.19, -1.84, 0.31], [0.18, 0.29, -1.44]]}, {"site": "O5", "mean": -1.61, "tensor": [[-1.17, -0.03, 0.09], [-0.05, -1.93, 0.31], [-0.05, 0.37, -1.75]]}, {"site": "O6", "mean": -1.64, "tensor": [[-2.11, 0.28, 0.12], [0.32, -1.34, 0.17], [0.13, 0.08, -1.46]]}, {"site": "O7", "mean": -1.59, "tensor": [[-2.06, 0.23, 0.12], [0.29, -1.29, 0.13], [0.15, 0.05, -1.42]]}, {"site": "O8", "mean": -1.62, "tensor": [[-1.13, -0.06, 0.1], [-0.12, -1.96, 0.32], [-0.03, 0.37, -1.79]]}, {"site": "F1", "mean": -1.17, "tensor": [[-1.3, -0.2, 0.01], [-0.19, -1.26, 0.02], [0.07, 0, -0.95]]}, {"site": "F2", "mean": -1.16, "tensor": [[-1.43, 0.1, -0.1], [0.08, -1.01, -0.08], [-0.04, -0.03, -1.03]]}], "infrared_active_frequencies_cm-1": [118, 118, 126, 127, 132, 137, 143, 151, 154, 160, 162, 169, 186, 186, 189, 197, 204, 207, 209, 210, 219, 219, 227, 230, 232, 239, 241, 242, 250, 251, 256, 262, 273, 275, 288, 295, 296, 304, 306, 317, 321, 329, 331, 336, 344, 356, 357, 362, 364, 369, 377, 388, 393, 400, 405, 409, 418, 436, 445, 447, 450, 453, 453, 466, 467, 469, 477, 478, 487, 497, 500, 501, 516, 522, 531, 549, 555, 818, 821, 826, 829, 831, 835, 846, 850, 880, 880, 885, 890, 893, 895, 898, 931], "permittivity_that_each_adds": [0.0, 0.05, 0.11, 0.0, 0.02, 0.07, 0.01, 0.05, 0.02, 0.01, 0.09, 0.0, 0.0, 0.0, 0.03, 0.0, 0.0, 0.01, 0.02, 0.0, 0.02, 0.18, 0.0, 0.22, 0.05, 0.1, 0.07, 0.0, 0.23, 0.01, 0.08, 0.04, 0.31, 0.01, 0.02, 0.06, 0.04, 0.09, 0.13, 0.09, 0.03, 0.03, 0.04, 0.01, 0.13, 0.09, 0.05, 0.1, 0.01, 0.0, 0.06, 0.09, 0.03, 0.01, 0.03, 0.01, 0.04, 0.05, 0.0, 0.12, 0.01, 0.01, 0.1, 0.01, 0.02, 0.18, 0.09, 0.1, 0.06, 0.04, 0.01, 0.02, 0.02, 0.01, 0.03, 0.0, 0.05, 0.04, 0.03, 0.08, 0.06, 0.02, 0.04, 0.01, 0.01, 0.0, 0.01, 0.03, 0.02, 0.0, 0.01, 0.01, 0.0], "other_optical_frequencies_cm-1": [], "highest_polar_longitudinal_frequency_cm-1": 933}, "structure": {"cell": {"a": 12.986, "b": 6.497, "c": 9.868, "beta": 116.37}, "sites": [["Mg", "4a", 0, 0.1089, 0], ["Mg", "4a", 0.0879, 0.2513, 0.344], ["Mg", "4a", 0.2034, 0.2909, 0.8787], ["Mg", "4a", 0.3091, 0.1168, 0.2389], ["As", "4a", 0.3185, 0.3903, 0.6727], ["As", "4a", 0.4697, 0.1002, 0.058], ["O", "4a", 0.0142, 0.1993, 0.4907], ["O", "4a", 0.0681, 0.4585, 0.7333], ["O", "4a", 0.2144, 0.4453, 0.4985], ["O", "4a", 0.2738, 0.1883, 0.7412], ["O", "4a", 0.3411, 0.4188, 0.2981], ["O", "4a", 0.3425, 0.1556, 0.0604], ["O", "4a", 0.4403, 0.3374, 0.6604], ["O", "4a", 0.452, 0.0942, 0.4368], ["F", "4a", 0.1111, 0.0734, 0.9058], ["F", "4a", 0.1495, 0.1596, 0.1987]], "relaxed_in": "r²SCAN", "starting_structure": "a guess, made by putting other elements into another crystal's structure, and relaxing or resizing it with learned potentials"}, "ground_state": {"method": "r²SCAN", "program": "dft", "energy_above_hull_meV_per_atom": 0, "magnetic_order": "none"}, "notes_on_the_results": {"notes": ["Of the 4.24 that the ions add to the mean permittivity, 0.31 comes from the vibration at 273 cm⁻¹ (kinetic energy 48% O, 29% Mg and 17% F). The lowest vibration that adds 0.1 or more is at 126 cm⁻¹ (42% O, 31% As and 17% Mg), and adds 0.11. The polar vibrations' mean frequency, weighted by what each adds and taken over inverse squares, is 270 cm⁻¹. That leaves out those under 126 cm⁻¹, which together add only 0.05.", "The lowest optical vibration's kinetic energy is 42% O, 32% As, 16% Mg and 10% F, and the highest one's 81% O and 18% As."]}, "run_times": {"this_property": ["r²SCAN DFPT Γ-point phonons, permittivity and Born charges with their ground state (32 atoms, 30 k-points, further k-points of its own for the field's response): 3.6 min on 16 vCPUs (Intel Xeon)."]}}